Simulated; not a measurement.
{"formula": "Sc15Si9C", "space_group": "P6_3mc", "property": "magnetic ground state among collinear orders", "method": {"name": "r²SCAN", "program": "dft", "known_error": "On metals with no moment on V to Ni or in an f shell in our tests, it told rightly whether a magnet has a net moment or is an antiferromagnet in 4 of 7, gave moments to 7 of 18 that have no magnetic order, and made weak magnets' moments several times too large. Its competing phases and elements may have used any of our builds. Put on one zero, their energies agreed within 0.13 meV per atom in nine of ten, but about one magnetic run in fifty ended in another state."}, "structure": {"cell": {"a": 13.65, "c": 5.88}, "sites": [["Sc", "6c", 0.0801, 0.9199, 0], ["Sc", "6c", 0.255, 0.745, 0.4695], ["Sc", "6c", 0.4119, 0.5881, 0.0233], ["Sc", "12d", 0.0104, 0.3382, 0.747], ["Si", "6c", 0.1321, 0.8679, 0.4791], ["Si", "6c", 0.1991, 0.8009, 0.023], ["Si", "6c", 0.4668, 0.5332, 0.4887], ["C", "2b", "1/3", "2/3", 0.2464]], "relaxed_in": "r²SCAN", "starting_structure": "a guess, made by putting other elements into another crystal's structure, and relaxing or resizing it with learned potentials"}, "values": {"magnetic_order": "none", "kind_of_order_is_decided_in_this_method": true, "net_moment_μB_per_formula_unit": 0.0}, "ground_state": {"method": "r²SCAN", "program": "dft", "energy_above_hull_meV_per_atom": 0}, "notes_on_the_results": {"notes": ["No lower state came from starting with parallel or opposed spins."]}}